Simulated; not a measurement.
{"material": "amorphous Si₈₈Al₁₂ oxynitride with 7% N", "family": "silicate, aluminate and oxynitride glasses", "design": {"Al": 12, "Mg": 0, "Sr": 0, "La": 0, "Y": 0, "Sc": 0, "Ta": 0, "Ti": 0, "nitrogen": 7}, "nominal_atomic_percent": {"Si": 30.61, "Al": 4.17, "O": 60.65, "N": 4.57}, "method": "One small cell of this glass, which a learned potential quenched from the melt. r²SCAN in the DFT code relaxed the atoms without spin, in a cell whose volume the potential had set, and HSE06 was run on the result. A gap lies between a cell's highest filled and lowest empty levels at Γ, so tail and defect states count. The formation energy is from the elements' crystals and O₂ and N₂ molecules, with no correction. The quench is many orders of magnitude faster than any real melt's, and the glass has no hydrogen or pores, so a deposited film may be denser or lighter. This composition may crystallise, unmix or lose nitrogen when it is really melted.", "check_against_measurements": "None of these values has been checked against measurements.", "atoms_in_the_cell": {"Al": 3, "N": 3, "O": 48, "Si": 24}, "shows_crystalline_order": false, "formation_energy_ev_per_atom": -2.787, "r2scan_gap_ev": 4.635, "hse06_gap_ev": 5.644, "relaxation": {"converged": true, "steps": 8, "energy_change_ev": -0.081, "largest_force_left_ev_per_angstrom": 0.057}, "structure_from_the_learned_potential": {"cubic_cell_side_angstrom": 10.405, "positions_angstrom": {"Al": [[3.069, 7.942, 0.068], [1.25, 8.438, 1.907], [3.666, 8.679, 3.729]], "N": [[3.011, 6.804, 4.191], [1.837, 5.646, 6.715], [9.445, 9.983, 0.164]], "O": [[8.518, 6.013, 4.671], [6.345, 5.423, 6.074], [9.764, 1.683, 5.424], [7.457, 10.249, 4.817], [0.727, 9.312, 8.388], [7.864, 3.493, 5.229], [9.838, 5.926, 7.996], [0.852, 1.251, 9.556], [7.181, 0.846, 9.805], [2.168, 9.24, 3.055], [5.43, 1.448, 8.033], [0.377, 7.262, 4.849], [1.564, 4.916, 2.733], [8.909, 7.329, 9.868], [6.159, 6.452, 1.396], [9.97, 0.158, 3.494], [7.148, 6.611, 8.168], [7.293, 10.071, 7.463], [1.85, 1.516, 4.252], [8.745, 8.309, 6.111], [2.46, 7.04, 1.517], [6.348, 4.9, 3.612], [4.174, 5.041, 2.213], [1.726, 9.223, 0.296], [1.481, 3.203, 0.768], [1.537, 10.284, 6.102], [5.145, 8.485, 2.796], [8.045, 2.142, 7.507], [6.786, 3.991, 1.305], [10.042, 3.834, 6.618], [0.042, 2.759, 3.031], [2.426, 7.977, 6.7], [6.169, 8.11, 6.166], [10.055, 7.903, 1.667], [7.822, 0.435, 2.165], [9.599, 4.579, 1.463], [3.866, 10.026, 4.863], [4.724, 8.357, 0.221], [3.368, 1.713, 6.434], [8.579, 8.409, 3.564], [8.764, 2.361, 0.582], [7.319, 8.61, 1.058], [4.518, 6.482, 7.477], [8.218, 4.709, 9.662], [1.139, 3.895, 8.71], [2.582, 6.962, 9.15], [3.15, 2.258, 9.095], [3.256, 10.142, 8.136]], "Si": [[8.307, 3.922, 0.678], [8.411, 10.051, 3.484], [0.522, 4.814, 7.518], [0.569, 10.086, 9.827], [1.964, 9.452, 7.383], [5.818, 8.049, 1.391], [8.894, 8.386, 0.654], [8.898, 2.761, 6.245], [7.303, 4.959, 4.883], [1.822, 6.805, 5.389], [8.51, 6.123, 8.912], [7.382, 9.223, 6.112], [9.171, 7.487, 4.77], [3.83, 1.306, 7.944], [2.751, 0.676, 5.306], [1.656, 2.671, 9.642], [6.05, 6.698, 6.99], [5.829, 5.068, 2.114], [2.859, 5.909, 2.713], [8.286, 0.805, 0.606], [7.003, 1.065, 8.207], [2.941, 6.605, 7.657], [0.234, 1.533, 4.06], [0.58, 3.861, 1.976]]}}, "structure_relaxed_by_dft": {"cubic_cell_side_angstrom": 10.405, "positions_angstrom": {"Al": [[3.077, 7.946, 0.075], [1.242, 8.42, 1.927], [3.663, 8.704, 3.707]], "N": [[3.004, 6.804, 4.181], [1.846, 5.637, 6.733], [9.44, 9.966, 0.151]], "O": [[8.522, 6.039, 4.755], [6.282, 5.426, 6.044], [9.742, 1.705, 5.421], [7.446, 10.256, 4.829], [0.73, 9.288, 8.383], [7.843, 3.515, 5.22], [9.853, 5.926, 8.016], [0.874, 1.227, 9.558], [7.172, 0.859, 9.811], [2.146, 9.238, 3.071], [5.418, 1.453, 8.031], [0.378, 7.269, 4.9], [1.585, 4.904, 2.728], [8.883, 7.3, 9.88], [6.17, 6.439, 1.284], [9.955, 0.181, 3.501], [7.159, 6.562, 8.153], [7.28, 10.078, 7.484], [1.846, 1.52, 4.251], [8.753, 8.348, 6.144], [2.489, 7.045, 1.532], [6.413, 5.005, 3.561], [4.21, 5.051, 2.21], [1.714, 9.21, 0.317], [1.491, 3.182, 0.768], [1.537, 10.272, 6.083], [5.126, 8.416, 2.767], [8.019, 2.155, 7.497], [6.809, 3.969, 1.307], [10.017, 3.85, 6.616], [0.042, 2.765, 3.031], [2.451, 7.971, 6.688], [6.179, 8.113, 6.186], [10.05, 7.877, 1.657], [7.818, 0.423, 2.161], [9.618, 4.57, 1.446], [3.88, 10.039, 4.853], [4.732, 8.371, 0.187], [3.35, 1.713, 6.426], [8.596, 8.421, 3.598], [8.792, 2.341, 0.592], [7.322, 8.613, 1.075], [4.525, 6.51, 7.519], [8.236, 4.671, 9.652], [1.098, 3.866, 8.72], [2.556, 6.972, 9.156], [3.15, 2.282, 9.079], [3.236, 10.162, 8.127]], "Si": [[8.326, 3.901, 0.675], [8.405, 10.058, 3.498], [0.516, 4.806, 7.529], [0.575, 10.063, 9.823], [1.964, 9.456, 7.369], [5.807, 8.031, 1.357], [8.884, 8.367, 0.657], [8.869, 2.781, 6.236], [7.293, 4.99, 4.88], [1.833, 6.797, 5.389], [8.511, 6.096, 8.917], [7.38, 9.237, 6.129], [9.174, 7.508, 4.816], [3.817, 1.321, 7.931], [2.748, 0.673, 5.293], [1.656, 2.654, 9.646], [6.05, 6.694, 6.99], [5.86, 5.085, 2.069], [2.885, 5.898, 2.706], [8.287, 0.792, 0.605], [6.988, 1.079, 8.212], [2.939, 6.617, 7.675], [0.233, 1.543, 4.069], [0.595, 3.852, 1.971]]}}, "run_times": ["a learned potential's quench at 7 K/ps in LAMMPS, 4 melts to a run, 4 runs (400 to 402 atoms): 4,399 to 4,582 s each on 4 vCPUs (AMD EPYC).", "a learned potential's quench of 6 small cells in LAMMPS (83 atoms): 245 s on 4 vCPUs (AMD EPYC).", "r²SCAN relaxation, 6 runs (78 to 83 atoms): 14 to 71 s each on 16 vCPUs (AMD EPYC, Intel Xeon).", "r²SCAN single point, 6 runs (78 to 83 atoms): 5 to 11 s each on 16 vCPUs (AMD EPYC, Intel Xeon).", "HSE06 single point, 6 runs (78 to 83 atoms): 13 to 32 s each on 16 vCPUs (AMD EPYC, Intel Xeon)."]}